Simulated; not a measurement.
{"series": "Ordered monolayers: R–COOH → RCOO* + H*; bare Cu₂O(111); 4.84 molecules per nm²", "what_changes": "the tail", "about": "These values are gathered from the members' own records, and the series may have further members that aren't given here. A pair of members is compared in the methods that have both. The methods disagree on it if two put it in opposite orders, each by more than any stated margin, and it's otherwise too close to tell if one is within that margin. Signs are counted likewise. A percentage is null where the mean size is within the margin. Agreement between methods doesn't show that they're right.", "quantities": [{"quantity": "the energy of the equation, per molecule, in eV", "methods_and_checks": ["Plane-wave PAW DFT in VASP 6.6.1, at 0 K with no vibrations. rev-vdW-DF2 relaxed the structures, and r²SCAN+rVV10, optB88-vdW and BEEF-vdW are single points on those. These calculations missed our marks against measured monolayers, as their changes of work function are off by 69 to 87%, mostly too negative, and their energies are unchecked. A second, harder search of 55 random layers found a packing over 0.1 eV lower for 3 of them, by up to 0.3 eV (16%). It moved their changes of work function, which depend strongly on the packing, by about 0.14 eV (12%) on average, and by up to 1.6 eV."], "members": [{"member": "R = ethyl", "note": "Not every molecule has a bond to the face, going by distances. Protons moved as it relaxed. In each cell the molecules have given 2 to the face, where by the equation they give 3. The values are of the relaxed structure. One of the face's Cu has moved by 1.6 Å under the layer, and the values include that change of the face.", "rev-vdW-DF2": -1.38, "r²SCAN+rVV10": -1.52, "optB88-vdW": -1.56, "BEEF-vdW": -1.14}, {"member": "R = butyl", "note": "Not every molecule has a bond to the face, going by distances. Protons moved as it relaxed. In each cell the molecules have given 2 to the face, where by the equation they give 3. The values are of the relaxed structure. One of the face's Cu has moved by 1.2 Å under the layer, and the values include that change of the face.", "rev-vdW-DF2": -1.53, "r²SCAN+rVV10": -1.66, "optB88-vdW": -1.76, "BEEF-vdW": -1.24}, {"member": "R = phenyl", "note": "Not every molecule has a bond to the face, going by distances. Protons moved as it relaxed. In each cell the molecules have given 2 to the face, where by the equation they give 3. The values are of the relaxed structure. One of the face's Cu has moved by 1.4 Å under the layer, and the values include that change of the face.", "rev-vdW-DF2": -1.52, "r²SCAN+rVV10": -1.71, "optB88-vdW": -1.78, "BEEF-vdW": -1.2}, {"member": "R = benzyl", "note": "Not every molecule has a bond to the face, going by distances. Protons moved as it relaxed. In each cell the molecules have given 1 to the face, where by the equation they give 3. The values are of the relaxed structure. One of the face's Cu has moved by 1.4 Å under the layer, and the values include that change of the face.", "rev-vdW-DF2": -1.61, "r²SCAN+rVV10": -1.81, "optB88-vdW": -1.88, "BEEF-vdW": -1.14}, {"member": "R = octyl", "note": "Not every molecule has a bond to the face, going by distances. Protons moved as it relaxed. In each cell the molecules have given 2 to the face, where by the equation they give 3. The values are of the relaxed structure. One of the face's Cu has moved by 1.2 Å under the layer, and the values include that change of the face.", "rev-vdW-DF2": -1.87, "r²SCAN+rVV10": -2.0, "optB88-vdW": -2.26, "BEEF-vdW": -1.49}, {"member": "R = 11-aminoundecyl", "note": "Not every molecule has a bond to the face, going by distances. Protons moved as it relaxed. In each cell the molecules have given 2 to the face, where by the equation they give 3. The values are of the relaxed structure. One of the face's Cu has moved by 1.3 Å under the layer, and the values include that change of the face.", "rev-vdW-DF2": -2.23, "r²SCAN+rVV10": -2.35, "optB88-vdW": -2.73, "BEEF-vdW": -1.82}, {"member": "R = 11-hydroxyundecyl", "note": "Not every molecule has a bond to the face, going by distances. Protons moved as it relaxed. In each cell the molecules have given 2 to the face, where by the equation they give 3. The values are of the relaxed structure. One of the face's Cu has moved by 1.2 Å under the layer, and the values include that change of the face.", "rev-vdW-DF2": -2.25, "r²SCAN+rVV10": -2.38, "optB88-vdW": -2.75, "BEEF-vdW": -1.75}, {"member": "R = undec-10-enyl", "note": "Not every molecule has a bond to the face, going by distances. Protons moved as it relaxed. In each cell the molecules have given 2 to the face, where by the equation they give 3. The values are of the relaxed structure. One of the face's Cu has moved by 1.6 Å under the layer, and the values include that change of the face.", "rev-vdW-DF2": -2.04, "r²SCAN+rVV10": -2.2, "optB88-vdW": -2.53, "BEEF-vdW": -1.55}, {"member": "R = undecyl", "note": "Not every molecule has a bond to the face, going by distances. Protons moved as it relaxed. In each cell the molecules have given 2 to the face, where by the equation they give 3. The values are of the relaxed structure. One of the face's Cu has moved by 1.2 Å under the layer, and the values include that change of the face.", "rev-vdW-DF2": -2.12, "r²SCAN+rVV10": -2.25, "optB88-vdW": -2.61, "BEEF-vdW": -1.65}, {"member": "R = biphenyl-4-yl", "note": "Not every molecule has a bond to the face, going by distances. Protons moved as it relaxed. In each cell the molecules have given 2 to the face, where by the equation they give 3. The values are of the relaxed structure. One of the face's Cu has moved by 1.4 Å under the layer, and the values include that change of the face.", "rev-vdW-DF2": -1.89, "r²SCAN+rVV10": -2.09, "optB88-vdW": -2.29, "BEEF-vdW": -1.41}, {"member": "R = dodecyl", "note": "Not every molecule has a bond to the face, going by distances. Protons moved as it relaxed. In each cell the molecules have given 2 to the face, where by the equation they give 3. The values are of the relaxed structure. One of the face's Cu has moved by 1.2 Å under the layer, and the values include that change of the face.", "rev-vdW-DF2": -2.22, "r²SCAN+rVV10": -2.35, "optB88-vdW": -2.75, "BEEF-vdW": -1.72}, {"member": "R = octadecyl", "note": "Not every molecule has a bond to the face, going by distances. Protons moved as it relaxed. In each cell the molecules have given 2 to the face, where by the equation they give 3. The values are of the relaxed structure. One of the face's Cu has moved by 1.2 Å under the layer, and the values include that change of the face.", "rev-vdW-DF2": -2.74, "r²SCAN+rVV10": -2.89, "optB88-vdW": -3.48, "BEEF-vdW": -2.06}], "agreement": {"margin": 0.1, "all methods": {"on_each_member's_sign": {"agree": 12, "disagree": 0}, "on_each_pair's_order": {"agree": 51, "disagree": 0, "too_close_to_tell": 15}}, "r²SCAN+rVV10 against rev-vdW-DF2": {"on_each_member's_sign": {"agree": 12, "disagree": 0}, "on_each_pair's_order": {"agree": 56, "disagree": 0, "too_close_to_tell": 10}, "mean_difference": -0.151, "mean_absolute_difference_as_percent_of_the_mean_size": 7.7, "mean_absolute_difference_in_changes_between_members_as_percent_of_their_mean_size": 7.1}, "optB88-vdW against rev-vdW-DF2": {"on_each_member's_sign": {"agree": 12, "disagree": 0}, "on_each_pair's_order": {"agree": 57, "disagree": 0, "too_close_to_tell": 9}, "mean_difference": -0.415, "mean_absolute_difference_as_percent_of_the_mean_size": 21.3, "mean_absolute_difference_in_changes_between_members_as_percent_of_their_mean_size": 39.8}, "BEEF-vdW against rev-vdW-DF2": {"on_each_member's_sign": {"agree": 12, "disagree": 0}, "on_each_pair's_order": {"agree": 52, "disagree": 0, "too_close_to_tell": 14}, "mean_difference": 0.436, "mean_absolute_difference_as_percent_of_the_mean_size": 22.4, "mean_absolute_difference_in_changes_between_members_as_percent_of_their_mean_size": 28.8}}}, {"quantity": "the change of work function, in eV", "methods_and_checks": ["Plane-wave PAW DFT in VASP 6.6.1, at 0 K with no vibrations. rev-vdW-DF2 relaxed the structures, and r²SCAN+rVV10, optB88-vdW and BEEF-vdW are single points on those. These calculations missed our marks against measured monolayers, as their changes of work function are off by 69 to 87%, mostly too negative, and their energies are unchecked. A second, harder search of 55 random layers found a packing over 0.1 eV lower for 3 of them, by up to 0.3 eV (16%). It moved their changes of work function, which depend strongly on the packing, by about 0.14 eV (12%) on average, and by up to 1.6 eV."], "members": [{"member": "R = ethyl", "note": "Not every molecule has a bond to the face, going by distances. Protons moved as it relaxed. In each cell the molecules have given 2 to the face, where by the equation they give 3. The values are of the relaxed structure. One of the face's Cu has moved by 1.6 Å under the layer, and the values include that change of the face.", "rev-vdW-DF2": -1.05, "r²SCAN+rVV10": -1.07, "optB88-vdW": -1.04, "BEEF-vdW": -0.9}, {"member": "R = butyl", "note": "Not every molecule has a bond to the face, going by distances. Protons moved as it relaxed. In each cell the molecules have given 2 to the face, where by the equation they give 3. The values are of the relaxed structure. One of the face's Cu has moved by 1.2 Å under the layer, and the values include that change of the face.", "rev-vdW-DF2": -1.56, "r²SCAN+rVV10": -1.59, "optB88-vdW": -1.54, "BEEF-vdW": -1.42}, {"member": "R = phenyl", "note": "Not every molecule has a bond to the face, going by distances. Protons moved as it relaxed. In each cell the molecules have given 2 to the face, where by the equation they give 3. The values are of the relaxed structure. One of the face's Cu has moved by 1.4 Å under the layer, and the values include that change of the face.", "rev-vdW-DF2": -1.61, "r²SCAN+rVV10": -1.64, "optB88-vdW": -1.61, "BEEF-vdW": -1.48}, {"member": "R = benzyl", "note": "Not every molecule has a bond to the face, going by distances. Protons moved as it relaxed. In each cell the molecules have given 1 to the face, where by the equation they give 3. The values are of the relaxed structure. One of the face's Cu has moved by 1.4 Å under the layer, and the values include that change of the face.", "rev-vdW-DF2": -1.12, "r²SCAN+rVV10": -1.15, "optB88-vdW": -1.12, "BEEF-vdW": -1.01}, {"member": "R = octyl", "note": "Not every molecule has a bond to the face, going by distances. Protons moved as it relaxed. In each cell the molecules have given 2 to the face, where by the equation they give 3. The values are of the relaxed structure. One of the face's Cu has moved by 1.2 Å under the layer, and the values include that change of the face.", "rev-vdW-DF2": -1.54, "r²SCAN+rVV10": -1.57, "optB88-vdW": -1.53, "BEEF-vdW": -1.4}, {"member": "R = 11-aminoundecyl", "note": "Not every molecule has a bond to the face, going by distances. Protons moved as it relaxed. In each cell the molecules have given 2 to the face, where by the equation they give 3. The values are of the relaxed structure. One of the face's Cu has moved by 1.3 Å under the layer, and the values include that change of the face.", "rev-vdW-DF2": -2.38, "r²SCAN+rVV10": -2.42, "optB88-vdW": -2.36, "BEEF-vdW": -2.21}, {"member": "R = 11-hydroxyundecyl", "note": "Not every molecule has a bond to the face, going by distances. Protons moved as it relaxed. In each cell the molecules have given 2 to the face, where by the equation they give 3. The values are of the relaxed structure. One of the face's Cu has moved by 1.2 Å under the layer, and the values include that change of the face.", "rev-vdW-DF2": -1.92, "r²SCAN+rVV10": -1.96, "optB88-vdW": -1.91, "BEEF-vdW": -1.77}, {"member": "R = undec-10-enyl", "note": "Not every molecule has a bond to the face, going by distances. Protons moved as it relaxed. In each cell the molecules have given 2 to the face, where by the equation they give 3. The values are of the relaxed structure. One of the face's Cu has moved by 1.6 Å under the layer, and the values include that change of the face.", "rev-vdW-DF2": -0.63, "r²SCAN+rVV10": -0.64, "optB88-vdW": -0.62, "BEEF-vdW": -0.49}, {"member": "R = undecyl", "note": "Not every molecule has a bond to the face, going by distances. Protons moved as it relaxed. In each cell the molecules have given 2 to the face, where by the equation they give 3. The values are of the relaxed structure. One of the face's Cu has moved by 1.2 Å under the layer, and the values include that change of the face.", "rev-vdW-DF2": -1.48, "r²SCAN+rVV10": -1.51, "optB88-vdW": -1.47, "BEEF-vdW": -1.34}, {"member": "R = biphenyl-4-yl", "note": "Not every molecule has a bond to the face, going by distances. Protons moved as it relaxed. In each cell the molecules have given 2 to the face, where by the equation they give 3. The values are of the relaxed structure. One of the face's Cu has moved by 1.4 Å under the layer, and the values include that change of the face.", "rev-vdW-DF2": -1.95, "r²SCAN+rVV10": -2.0, "optB88-vdW": -1.95, "BEEF-vdW": -1.83}, {"member": "R = dodecyl", "note": "Not every molecule has a bond to the face, going by distances. Protons moved as it relaxed. In each cell the molecules have given 2 to the face, where by the equation they give 3. The values are of the relaxed structure. One of the face's Cu has moved by 1.2 Å under the layer, and the values include that change of the face.", "rev-vdW-DF2": -1.54, "r²SCAN+rVV10": -1.57, "optB88-vdW": -1.53, "BEEF-vdW": -1.4}, {"member": "R = octadecyl", "note": "Not every molecule has a bond to the face, going by distances. Protons moved as it relaxed. In each cell the molecules have given 2 to the face, where by the equation they give 3. The values are of the relaxed structure. One of the face's Cu has moved by 1.2 Å under the layer, and the values include that change of the face.", "rev-vdW-DF2": -1.56, "r²SCAN+rVV10": -1.59, "optB88-vdW": -1.55, "BEEF-vdW": -1.43}], "agreement": {"margin": 0.3, "all methods": {"on_each_member's_sign": {"agree": 12, "disagree": 0}, "on_each_pair's_order": {"agree": 48, "disagree": 0, "too_close_to_tell": 18}}, "r²SCAN+rVV10 against rev-vdW-DF2": {"on_each_member's_sign": {"agree": 12, "disagree": 0}, "on_each_pair's_order": {"agree": 49, "disagree": 0, "too_close_to_tell": 17}, "mean_difference": -0.0308, "mean_absolute_difference_as_percent_of_the_mean_size": 2.0, "mean_absolute_difference_in_changes_between_members_as_percent_of_their_mean_size": 2.0}, "optB88-vdW against rev-vdW-DF2": {"on_each_member's_sign": {"agree": 12, "disagree": 0}, "on_each_pair's_order": {"agree": 48, "disagree": 0, "too_close_to_tell": 18}, "mean_difference": 0.00917, "mean_absolute_difference_as_percent_of_the_mean_size": 0.6, "mean_absolute_difference_in_changes_between_members_as_percent_of_their_mean_size": 1.4}, "BEEF-vdW against rev-vdW-DF2": {"on_each_member's_sign": {"agree": 12, "disagree": 0}, "on_each_pair's_order": {"agree": 48, "disagree": 0, "too_close_to_tell": 18}, "mean_difference": 0.138, "mean_absolute_difference_as_percent_of_the_mean_size": 9.1, "mean_absolute_difference_in_changes_between_members_as_percent_of_their_mean_size": 3.3}}}]}